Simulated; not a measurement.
{"property": "nucleation of a metal on a surface: a small cluster, flat against heaped", "metal": "Sn", "atoms": 2, "substrate": "Mo(110), with half a layer of O in threefold hollows (2×1)", "series": ["Sn clusters on Mo(110), with half a layer of O in threefold hollows (2×1), by the number of atoms", "Clusters of 2 atoms on Mo(110), with half a layer of O in threefold hollows (2×1), by the metal", "Clusters of 2 Sn atoms, by the substrate"], "slab": "The slab was cut from the bulk crystal, with 4 atomic layers. The lowest 2 are held at the bulk's places. Its cell has 72 atoms. The pattern of O is borrowed from W(110).", "method": "Plane-wave PAW DFT, with a dipole correction, a 3×3 k-mesh and 0.15 eV of Gaussian smearing, from which the energies are extrapolated to none. r²SCAN+rVV10 (cutoff 570 eV) chose the structures. RPBE (510 eV) and PBEsol (510 eV) relaxed those again wherever they give a value, with no wider search. All are on r²SCAN+rVV10's lattice. In the DFT code each final energy had a search for lower electronic states with collinear spins, which doesn't try every magnetic order. There is no spin–orbit, zero-point or thermal term, and no vibrations were calculated. The free atom is in each method's lowest state, which needn't be the real atom's.", "search": "The learned potentials PET-MAD-S v1.6.0 and PET-OMat-S v1.0.0 (with D3) and a third one relaxed 350 random, grown and altered starts, and any that split or came within 4.3 Å of its periodic image was dropped. r²SCAN+rVV10 at 450 eV on a 2×2 k-mesh shifted off Γ began to relax 10 of their low structures, and went on with 5, of which 1 had the full settings. A potential also chose some of the relaxations' steps, but every structure here ends on DFT's own forces (at most 0.06 eV/Å, or 0.08 in the other relaxed methods).", "definitions": "A cluster is heaped if an atom sits on top of others, or stands over 1.2 Å above one and clearly further from the slab, so an upright one counts. Any other is called flat, and can be tilted, puckered or even three-dimensional. Either may be a saddle. One under which a bond of the slab has parted counts apart, as reacted. Reactions, alloying and defects weren't searched for. But for their difference, the energies are of the lower of flat and heaped, and a positive binding is a gain.", "known_errors": "This method missed our own marks against measurements. In r²SCAN+rVV10, dimers' binding on metals had a median error of 47% (0.09 eV; always guessing the measured median gives 34%), too strong in 6 of 14, with the right sign in 10 of 11 changes over 0.1 eV. Lone atoms' binding, nearly all on metals, had a median error of 26% (0.53 eV; always guessing the measured median gives 15%), too strong in 21 of 26, with the right sign in 48 of 62 changes over 0.1 eV. Whether the flat cluster of six is the lower gave the observed wetting in 50 of 59 pairs, and wrongly said 'wets' in 9 and 'does not wet' in 0, while guessing that metals alone are wetted gets 50. No nitride, silica or passivated face was among these. A search of twice the effort from another seed, on 25 random pairs of this sort, ended over 0.1 eV lower for 8 of 129 structures and as much higher for 1 (by at most 1.2 eV, or 11% of that one's binding against free atoms). It found 6 forms that the first hadn't, and missed 3. With a denser mesh (and a metal one layer thicker) or a wider sheet, the binding per atom of 12 clusters of four against free atoms moved by at most 0.09 eV (2%). Heaped less flat moved by at most 0.11 eV (10% of its mean size), but for one case whose new search missed the lowest heap, by 2.0 eV.", "doubts": ["Some of these results are doubtful; see the notes after them."], "energies_eV": {"binding per atom, against lone adatoms": {"r²SCAN+rVV10": 0.0, "RPBE": -0.01, "PBEsol": 0.02}, "binding of the last atom, against a lone adatom": {"r²SCAN+rVV10": 0.0, "RPBE": -0.03, "PBEsol": 0.04}, "binding per atom, against free atoms": {"r²SCAN+rVV10": 3.58, "RPBE": 2.79, "PBEsol": 3.72}}, "agreement_on_the_sign": {"binding per atom, against lone adatoms": "too close to tell, as a value is within 0.04 eV of zero"}, "forms_not_found": {"heaped": "Of the heaped structures that r²SCAN+rVV10 followed, 1 became flat."}, "structures_in_r²SCAN+rVV10": {"surface_cell_ang": [[10.89, 0.0], [-3.63, 10.27]], "flat": {"shape": "a line", "raised_atoms": 0, "distances_between_neighbours_ang": [3.09], "each_atom's_nearest_in_the_slab_ang": ["O 2.31", "O 2.33"], "heights_over_the_clean_slab's_highest_atom_but_H_ang": [1.31, 1.28], "largest_move_of_a_slab_atom_but_H_ang": 0.17, "bader_charge_e": 0.86, "atoms'_Hirshfeld_moments_muB": [0.0, 0.0], "moment_of_the_cell_muB": 0.0, "work_function_eV": 4.59, "binding_within_the_cluster_lifted_off_and_frozen_eV": 2.24, "binding_of_that_frozen_cluster_to_the_slab_eV": 4.92, "distance_to_its_periodic_image_ang": 7.8, "atoms_from_its_middle_ang": ["Sn -0.49 1.46 0.02", "Sn 0.49 -1.46 -0.02"], "nearest_slab_atoms_ang": ["O -2.36 0.80 -1.16", "O -1.49 -1.81 -1.19", "Mo -0.16 -2.74 -2.48", "Mo 0.65 2.57 -2.47", "Mo -1.06 -0.16 -2.44", "Mo -1.94 2.45 -2.43", "Mo 1.56 0.00 -2.43", "Mo 2.46 -2.56 -2.40", "O -0.65 -4.38 -1.30"]}}, "lone_adatom": {"binding_against_the_free_atom_eV": {"r²SCAN+rVV10": 3.58, "RPBE": 2.81, "PBEsol": 3.69}, "in_r²SCAN+rVV10": {"each_atom's_nearest_in_the_slab_ang": ["O 2.30"], "heights_over_the_clean_slab's_highest_atom_but_H_ang": [1.23], "largest_move_of_a_slab_atom_but_H_ang": 0.18, "bader_charge_e": 0.48, "atoms'_Hirshfeld_moments_muB": [0.0], "moment_of_the_cell_muB": 0.0, "work_function_eV": 4.87}}, "free_atom's_unpaired_electrons": {"r²SCAN+rVV10": 2.0, "RPBE": 2.0, "PBEsol": 2.0}, "clean_slab_in_r²SCAN+rVV10": {"work_function_eV": 5.16}, "notes_on_the_results": {"doubts": ["The program questioned the state or energy of the free atom in PBEsol (fractionally_occupied_shell)."]}, "run_times": ["relaxations with a learned potential, and not DFT, 5 runs (73 to 74 atoms): 1 to 9 s each on one shared H100.", "search for a cluster's structures on the learned potential PET-MAD-S v1.6.0, 2 runs (73 to 74 atoms): 103 to 220 s each on 8 vCPUs (Intel Xeon).", "search for a cluster's structures on the learned potential PET-OMat-S v1.0.0, 2 runs (73 to 74 atoms): 418 to 798 s each on 8 vCPUs (AMD EPYC, Intel Xeon).", "r²SCAN+rVV10 points of a first look at a cluster, in the DFT code, 9 runs (73 to 74 atoms): 10 to 19 s each on one H100.", "r²SCAN+rVV10 points of a first look at a cluster (first steps chosen on PET-MAD-S v1.6.0, corrected to them), in the DFT code, 4 runs (73 to 74 atoms): 18 to 21 s each on one H100.", "r²SCAN+rVV10 points of a first look at a cluster (first steps chosen on PET-OMat-S v1.0.0, corrected to them), in the DFT code, 4 runs (73 to 74 atoms): 17 to 21 s each on one H100.", "r²SCAN+rVV10 points that relax a cluster (first steps chosen on PET-MAD-S v1.6.0, corrected to them), in the DFT code (74 atoms): 22 s on one H100.", "r²SCAN+rVV10 points that relax a cluster (first steps chosen on PET-OMat-S v1.0.0, corrected to them), in the DFT code, 2 runs (74 atoms): 30 to 50 s each on one H100.", "r²SCAN+rVV10 points that relax a cluster, with the search for lower states (first steps chosen on PET-MAD-S v1.6.0, corrected to them), in the DFT code, 2 runs (73 to 74 atoms): 51 to 53 s each on one H100.", "RPBE points that relax a cluster, with the search for lower states (first steps chosen on PET-MAD-S v1.6.0, corrected to them), in the DFT code, 2 runs (73 to 74 atoms): 33 to 36 s each on one H100.", "PBEsol points that relax a cluster, with the search for lower states (first steps chosen on PET-MAD-S v1.6.0, corrected to them), in the DFT code, 2 runs (73 to 74 atoms): 41 to 43 s each on one H100.", "r²SCAN+rVV10 single points of a cluster lifted off its slab, with the search for lower states, in the DFT code (2 atoms): 11 s on one H100.", "r²SCAN+rVV10 relaxation of a clean slab (72 atoms): 692 s on 16 vCPUs (AMD EPYC).", "test of whether clusters break a slab's bonds, on the learned potential PET-MAD-S v1.6.0 (76 atoms): 139 s on 4 vCPUs (AMD EPYC).", "test of whether clusters break a slab's bonds, on the learned potential PET-OMat-S v1.0.0 (76 atoms): 278 s on 4 vCPUs (AMD EPYC).", "drawing of a cluster's random starts, 14 runs (73 to 78 atoms): 3 to 5 s each on 4 vCPUs (AMD EPYC, Intel Xeon).", "RPBE relaxation of a clean slab, 2 runs (72 atoms): 84 to 401 s each on 16 vCPUs (AMD EPYC).", "PBEsol relaxation of a clean slab, 2 runs (72 atoms): 57 to 295 s each on 16 vCPUs (AMD EPYC).", "r²SCAN+rVV10 single point of a clean slab, with the search for lower states, in the DFT code (72 atoms): 1,004 s on 16 vCPUs (Intel Xeon).", "r²SCAN+rVV10 states of a free atom in the DFT code (1 atoms): 113 s on 8 vCPUs (AMD EPYC).", "RPBE single point of a clean slab, with the search for lower states, in the DFT code (72 atoms): 368 s on 16 vCPUs (AMD EPYC).", "RPBE states of a free atom in the DFT code (1 atoms): 86 s on 8 vCPUs (AMD EPYC).", "PBEsol single point of a clean slab, with the search for lower states, in the DFT code (72 atoms): 280 s on 16 vCPUs (AMD EPYC).", "PBEsol states of a free atom in the DFT code (1 atoms): 78 s on 8 vCPUs (AMD EPYC)."]}